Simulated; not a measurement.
{"series": "Adsorption of NH2 on GaN(0001)", "what_changes": "how the surface is ended", "about": "These values are gathered from the members' own records, and the series may have further members that aren't given here. A pair of members is compared in the methods that have both. The methods disagree on it if two put it in opposite orders, each by more than any stated margin, and it's otherwise too close to tell if one is within that margin. Signs are counted likewise. A percentage is null where the mean size is within the margin. Agreement between methods doesn't show that they're right.", "quantities": [{"quantity": "adsorption energy, in eV", "methods_and_checks": ["Plane-wave PAW DFT, with one adsorbate in a periodic slab's cell. A learned potential proposed the poses, r²SCAN+rVV10 relaxed the best, and the other functionals took its lowest structure, which they relaxed again on metals and left as it was elsewhere, so another form may be lower in them. Each value is for the lowest structure found in which the adsorbate stays whole, counted from the clean slab and the free adsorbate, and is negative for binding. A member that reacted in every start, or in effect in its lowest structure, is missing. Reactions weren't searched for and no barrier was calculated, so a member with no remark on a lower product may be only metastable too. Members can also differ in their cell, as each one's coverage shows, and unlike surfaces in their slab's thickness and in how fully they're ended."], "members": [{"member": "GaN(0001), with three Cl for every four top Ga atoms", "note": "1.0 per nm²; N bonded to the surface's Ga at 1.93 Å, hydrogen-bonded; its class is unchecked against measurements; its own record has a doubt", "r²SCAN+rVV10": -1.61, "rev-vdW-DF2": -1.56, "RPBE-D3": -1.45, "HSE06-D3": -1.56, "ωB97M-V": -1.51}, {"member": "GaN(0001), with three F for every four top Ga atoms", "note": "1.0 per nm²; N bonded to the surface's Ga at 1.95 Å, hydrogen-bonded, with 1 Ga–F bond of the slab opened; its class is unchecked against measurements", "r²SCAN+rVV10": -2.1, "rev-vdW-DF2": -1.91, "RPBE-D3": -1.81, "HSE06-D3": -2.04, "ωB97M-V": -2.02}, {"member": "GaN(0001), with H on three in four of the top Ga atoms", "note": "1.0 per nm²; N bonded to the surface's Ga at 1.98 Å; the search also met a lower product of a reaction, at -3.22 eV in r²SCAN+rVV10; its class is unchecked against measurements", "r²SCAN+rVV10": -1.78, "rev-vdW-DF2": -1.74, "RPBE-D3": -1.57, "HSE06-D3": -1.67, "ωB97M-V": -1.66}, {"member": "GaN(0001), with NH₂ on three in four of the top Ga atoms and NH₃ on the rest", "note": "1.0 per nm²; hydrogen-bonded; its class is unchecked against measurements", "r²SCAN+rVV10": -0.27, "rev-vdW-DF2": -0.3, "RPBE-D3": -0.3, "HSE06-D3": -0.21, "ωB97M-V": -0.21}, {"member": "GaN(0001), with OH on three in four of the top Ga atoms and H₂O on the rest", "note": "1.0 per nm²; hydrogen-bonded; counted from a metastable form of the clean slab; its class is unchecked against measurements", "r²SCAN+rVV10": -0.38, "rev-vdW-DF2": -0.38, "RPBE-D3": -0.32, "HSE06-D3": -0.33, "ωB97M-V": -0.27}], "agreement": {"margin": 0.05, "all methods": {"on_each_member's_sign": {"agree": 5, "disagree": 0}, "on_each_pair's_order": {"agree": 9, "disagree": 0, "too_close_to_tell": 1}}, "rev-vdW-DF2 against r²SCAN+rVV10": {"on_each_member's_sign": {"agree": 5, "disagree": 0}, "on_each_pair's_order": {"agree": 10, "disagree": 0}, "mean_difference": 0.05, "mean_absolute_difference_as_percent_of_the_mean_size": 5.0, "mean_absolute_difference_in_changes_between_members_as_percent_of_their_mean_size": 9.7}, "RPBE-D3 against r²SCAN+rVV10": {"on_each_member's_sign": {"agree": 5, "disagree": 0}, "on_each_pair's_order": {"agree": 9, "disagree": 0, "too_close_to_tell": 1}, "mean_difference": 0.138, "mean_absolute_difference_as_percent_of_the_mean_size": 12.2, "mean_absolute_difference_in_changes_between_members_as_percent_of_their_mean_size": 15.6}, "HSE06-D3 against r²SCAN+rVV10": {"on_each_member's_sign": {"agree": 5, "disagree": 0}, "on_each_pair's_order": {"agree": 10, "disagree": 0}, "mean_difference": 0.066, "mean_absolute_difference_as_percent_of_the_mean_size": 5.4, "mean_absolute_difference_in_changes_between_members_as_percent_of_their_mean_size": 2.6}, "ωB97M-V against r²SCAN+rVV10": {"on_each_member's_sign": {"agree": 5, "disagree": 0}, "on_each_pair's_order": {"agree": 10, "disagree": 0}, "mean_difference": 0.094, "mean_absolute_difference_as_percent_of_the_mean_size": 7.7, "mean_absolute_difference_in_changes_between_members_as_percent_of_their_mean_size": 3.0}}}]}